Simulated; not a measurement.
{"series": "Single impacts of an atom at 25 eV on bare Mo(110), along the normal, aimed at point 1 of an evenly scattered sequence", "what_changes": "the projectile", "about": "These values are gathered from the members' own records, and the series may have further members that aren't given here. A pair of members is compared in the methods that have both. The methods disagree on it if two put it in opposite orders, each by more than any stated margin, and it's otherwise too close to tell if one is within that margin. Signs are counted likewise. A percentage is null where the mean size is within the margin. Agreement between methods doesn't show that they're right.", "quantities": [{"quantity": "the share of its energy that the projectile takes away, in %", "methods_and_checks": [{"for": ["H", "C", "N", "F", "Cl"], "about": "Each value is from one trajectory of a neutral atom into a slab at rest, by Born–Oppenheimer dynamics in VASP in the functional that is named. It hasn't been checked against measurements. The periodic cells are small, which can change what leaves and the damage. Such cells were tested against much larger ones with Ar, on a learned potential. Where either cell lost an atom off its top, both lost as many in about 70%. The counts of broken bonds differed by 28% of their mean. Bonds are judged by distance."}, {"for": ["He", "Ne", "Ar", "Kr", "Xe"], "about": "Each value is from one trajectory of a neutral atom into a slab at rest, by Born–Oppenheimer dynamics in VASP in the functional that is named. In r²SCAN this method passed our check against measured scattering and trapping of noble gases on Pt and W, which doesn't test damage or sputtering. The periodic cells are small, which can change what leaves and the damage. Such cells were tested against much larger ones with Ar, on a learned potential. Where either cell lost an atom off its top, both lost as many in about 70%. The counts of broken bonds differed by 28% of their mean. Bonds are judged by distance."}], "members": [{"member": "H", "note": "In r²SCAN: The H hasn't left by the end, when it's 10.3 Å beneath the host's top, with 23.6 eV of kinetic energy. Nothing leaves within 57 fs. An atom was still fast at the end, so the slab wasn't relaxed. The share leaves out the H's loss to the metal's electrons, which may well be the larger. Its own record lists a doubt."}, {"member": "He", "note": "In r²SCAN: The He is reflected, and keeps 4.99 eV (20.0% of its energy). Nothing else leaves within 424 fs. No bond is left broken or new.", "r²SCAN": 20.0}, {"member": "C", "note": "In r²SCAN: The C stays, and once relaxed lies 1.1 Å above the host's top, bonded to 4 Mo (1.97 to 2.40 Å). Nothing leaves within 617 fs. Once relaxed, the slab's remaining atoms are within 0.2 Å of their places, and no bond between them is broken or new. Its own record lists a doubt.", "r²SCAN": 0.0}, {"member": "N", "note": "In r²SCAN: The N stays, and once relaxed lies 1.1 Å above the host's top, bonded to 3 Mo (1.93 to 2.10 Å). Nothing leaves within 529 fs. Once relaxed, the slab's remaining atoms are within 0.2 Å of their places, and no bond between them is broken or new. Its own record lists a doubt.", "r²SCAN": 0.0}, {"member": "F", "note": "In r²SCAN: The F is reflected, and keeps 10.04 eV (40.1% of its energy). Nothing else leaves within 326 fs. No bond is left broken or new.", "r²SCAN": 40.1}, {"member": "Ne", "note": "In r²SCAN: The Ne is reflected, and keeps 14.16 eV (56.6% of its energy). Nothing else leaves within 299 fs. No bond is left broken or new.", "r²SCAN": 56.6}, {"member": "Cl", "note": "In r²SCAN: The Cl is reflected, and keeps 6.43 eV (25.7% of its energy). Nothing else leaves within 341 fs. No bond is left broken or new.", "r²SCAN": 25.7}, {"member": "Ar", "note": "In r²SCAN: The Ar is reflected, and keeps 9.30 eV (37.2% of its energy). Nothing else leaves within 349 fs. No bond is left broken or new.", "r²SCAN": 37.2}, {"member": "Kr", "note": "In r²SCAN: The Kr is reflected, and keeps 3.03 eV (12.1% of its energy). Nothing else leaves within 393 fs. No bond is left broken or new.", "r²SCAN": 12.1}, {"member": "Xe", "note": "In r²SCAN: The Xe is reflected, and keeps 1.88 eV (7.5% of its energy). Nothing else leaves within 482 fs. No bond is left broken or new.", "r²SCAN": 7.5}]}, {"quantity": "the projectile's greatest depth beneath the host's highest atom, in Å", "methods_and_checks": [{"for": ["H", "C", "N", "F", "Cl"], "about": "Each value is from one trajectory of a neutral atom into a slab at rest, by Born–Oppenheimer dynamics in VASP in the functional that is named. It hasn't been checked against measurements."}, {"for": ["He", "Ne", "Ar", "Kr", "Xe"], "about": "Each value is from one trajectory of a neutral atom into a slab at rest, by Born–Oppenheimer dynamics in VASP in the functional that is named. In r²SCAN this method passed our check against measured scattering and trapping of noble gases on Pt and W, which doesn't test damage or sputtering."}], "members": [{"member": "H", "note": "Its own record lists a doubt.", "r²SCAN": 10.28}, {"member": "He", "r²SCAN": 1.76}, {"member": "C", "note": "Its own record lists a doubt.", "r²SCAN": 0.79}, {"member": "N", "note": "Its own record lists a doubt.", "r²SCAN": -0.12}, {"member": "F", "r²SCAN": -0.51}, {"member": "Ne", "r²SCAN": -0.83}, {"member": "Cl", "r²SCAN": -0.85}, {"member": "Ar", "r²SCAN": -1.0}, {"member": "Kr", "r²SCAN": -0.99}, {"member": "Xe", "r²SCAN": -0.96}]}, {"quantity": "the greatest kinetic energy of any of the slab's atoms, in eV", "methods_and_checks": [{"for": ["H", "C", "N", "F", "Cl"], "about": "Each value is from one trajectory of a neutral atom into a slab at rest, by Born–Oppenheimer dynamics in VASP in the functional that is named. It hasn't been checked against measurements."}, {"for": ["He", "Ne", "Ar", "Kr", "Xe"], "about": "Each value is from one trajectory of a neutral atom into a slab at rest, by Born–Oppenheimer dynamics in VASP in the functional that is named. In r²SCAN this method passed our check against measured scattering and trapping of noble gases on Pt and W, which doesn't test damage or sputtering."}], "members": [{"member": "H", "note": "Its own record lists a doubt.", "r²SCAN": 0.93}, {"member": "He", "r²SCAN": 2.23}, {"member": "C", "note": "Its own record lists a doubt.", "r²SCAN": 6.68}, {"member": "N", "note": "Its own record lists a doubt.", "r²SCAN": 6.73}, {"member": "F", "r²SCAN": 6.9}, {"member": "Ne", "r²SCAN": 6.89}, {"member": "Cl", "r²SCAN": 10.75}, {"member": "Ar", "r²SCAN": 9.57}, {"member": "Kr", "r²SCAN": 11.57}, {"member": "Xe", "r²SCAN": 11.58}]}, {"quantity": "the potential energy at the step with the greatest force on the projectile, in eV", "methods_and_checks": ["Single points in VASP on structures from one r²SCAN trajectory for each member, counted from the slab at rest and the projectile far away. All the methods share those structures, and what an impact leaves is partly chance, so their agreement doesn't make a jump between members a trend. No such energy has been checked against a measurement."], "members": [{"member": "H", "note": "Its own record lists a doubt.", "r²SCAN": 22.12, "r²SCAN+rVV10": 22.1, "PBEsol": 21.96, "RPBE": 22.35}, {"member": "He", "r²SCAN": 19.93, "r²SCAN+rVV10": 19.9, "PBEsol": 19.03, "RPBE": 20.12}, {"member": "C", "note": "Its own record lists a doubt.", "r²SCAN": 7.61, "r²SCAN+rVV10": 7.51, "PBEsol": 6.96, "RPBE": 8.32}, {"member": "N", "note": "Its own record lists a doubt.", "r²SCAN": 8.67, "r²SCAN+rVV10": 8.58, "PBEsol": 7.93, "RPBE": 9.24}, {"member": "F", "r²SCAN": 10.8, "r²SCAN+rVV10": 10.69, "PBEsol": 10.06, "RPBE": 11.48}, {"member": "Ne", "r²SCAN": 15.87, "r²SCAN+rVV10": 15.74, "PBEsol": 15.27, "RPBE": 16.45}, {"member": "Cl", "r²SCAN": 11.38, "r²SCAN+rVV10": 11.18, "PBEsol": 10.49, "RPBE": 12.09}, {"member": "Ar", "r²SCAN": 14.7, "r²SCAN+rVV10": 14.49, "PBEsol": 13.74, "RPBE": 15.34}, {"member": "Kr", "r²SCAN": 12.36, "r²SCAN+rVV10": 12.1, "PBEsol": 11.38, "RPBE": 13.04}, {"member": "Xe", "r²SCAN": 10.34, "r²SCAN+rVV10": 10.0, "PBEsol": 9.28, "RPBE": 11.02}], "agreement": {"margin": 0.2, "all methods": {"on_each_member's_sign": {"agree": 10, "disagree": 0}, "on_each_pair's_order": {"agree": 45, "disagree": 0}}, "r²SCAN+rVV10 against r²SCAN": {"on_each_member's_sign": {"agree": 10, "disagree": 0}, "on_each_pair's_order": {"agree": 45, "disagree": 0}, "mean_difference": -0.149, "mean_absolute_difference_as_percent_of_the_mean_size": 1.1, "mean_absolute_difference_in_changes_between_members_as_percent_of_their_mean_size": 2.2}, "PBEsol against r²SCAN": {"on_each_member's_sign": {"agree": 10, "disagree": 0}, "on_each_pair's_order": {"agree": 45, "disagree": 0}, "mean_difference": -0.768, "mean_absolute_difference_as_percent_of_the_mean_size": 5.7, "mean_absolute_difference_in_changes_between_members_as_percent_of_their_mean_size": 5.2}, "RPBE against r²SCAN": {"on_each_member's_sign": {"agree": 10, "disagree": 0}, "on_each_pair's_order": {"agree": 45, "disagree": 0}, "mean_difference": 0.567, "mean_absolute_difference_as_percent_of_the_mean_size": 4.2, "mean_absolute_difference_in_changes_between_members_as_percent_of_their_mean_size": 3.6}}}, {"quantity": "the lasting energy of the relaxed slab and of all that left it, in eV", "methods_and_checks": ["Single points in VASP on structures from one r²SCAN trajectory for each member, counted from the slab at rest and the projectile far away. All the methods share those structures, and what an impact leaves is partly chance, so their agreement doesn't make a jump between members a trend. No such energy has been checked against a measurement. The periodic cells are small, which can change what leaves and the damage. Such cells were tested against much larger ones with Ar, on a learned potential. Where either cell lost an atom off its top, both lost as many in about 70%. The counts of broken bonds differed by 28% of their mean. Bonds are judged by distance."], "members": [{"member": "H", "note": "An atom was still fast at the end, so the slab wasn't relaxed. Its own record lists a doubt."}, {"member": "He", "note": "No bond is left broken or new."}, {"member": "C", "note": "One k-point couples the damage to its periodic images, so each method's value includes +0.27 eV, by which a shifted 2×2 mesh changes r²SCAN's on the same structures. Its own record lists a doubt.", "r²SCAN": -7.48, "r²SCAN+rVV10": -7.61, "PBEsol": -8.16, "RPBE": -7.04}, {"member": "N", "note": "One k-point couples the damage to its periodic images, so each method's value includes +0.25 eV, by which a shifted 2×2 mesh changes r²SCAN's on the same structures. Its own record lists a doubt.", "r²SCAN": -6.53, "r²SCAN+rVV10": -6.65, "PBEsol": -7.31, "RPBE": -6.23}, {"member": "F", "note": "No bond is left broken or new."}, {"member": "Ne", "note": "No bond is left broken or new."}, {"member": "Cl", "note": "No bond is left broken or new."}, {"member": "Ar", "note": "No bond is left broken or new."}, {"member": "Kr", "note": "No bond is left broken or new."}, {"member": "Xe", "note": "No bond is left broken or new."}], "agreement": {"margin": 0.3, "all methods": {"on_each_member's_sign": {"agree": 2, "disagree": 0}, "on_each_pair's_order": {"agree": 1, "disagree": 0}}, "r²SCAN+rVV10 against r²SCAN": {"on_each_member's_sign": {"agree": 2, "disagree": 0}, "on_each_pair's_order": {"agree": 1, "disagree": 0}, "mean_difference": -0.125, "mean_absolute_difference_as_percent_of_the_mean_size": 1.8, "mean_absolute_difference_in_changes_between_members_as_percent_of_their_mean_size": 1.1}, "PBEsol against r²SCAN": {"on_each_member's_sign": {"agree": 2, "disagree": 0}, "on_each_pair's_order": {"agree": 1, "disagree": 0}, "mean_difference": -0.73, "mean_absolute_difference_as_percent_of_the_mean_size": 10.4, "mean_absolute_difference_in_changes_between_members_as_percent_of_their_mean_size": 10.5}, "RPBE against r²SCAN": {"on_each_member's_sign": {"agree": 2, "disagree": 0}, "on_each_pair's_order": {"agree": 1, "disagree": 0}, "mean_difference": 0.37, "mean_absolute_difference_as_percent_of_the_mean_size": 5.3, "mean_absolute_difference_in_changes_between_members_as_percent_of_their_mean_size": 14.7}}}]}